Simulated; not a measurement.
{"material": "I4/mcm Nb₅Si₃(110) on F-43m InP(110)", "family": "metals on semiconductors and insulators", "design": {"substrate": "InP", "film": "Nb5Si3", "fit": 1}, "method": "One abrupt interface between two stoichiometric slabs in vacuum, at 0 K, with the film strained to the substrate. Indices are on the axes of each space group's standard setting. Each crystal was relaxed beforehand in r²SCAN+rVV10 in VASP. The learned potential PET-MAD ranked its faces and endings, and with D3 chose the arrangement, and but for magnetic metals and some other magnets set the film's thinning and inner displacements and each slab's far face, which DFT holds as they are. r²SCAN+rVV10 in our DFT code (PAW, 480 eV, dipole correction) relaxed up to 6 Å on each side of the interface, and the same atoms of each slab alone, for up to three pairs of endings. The values are those of the pair with the highest work of separation less the cost of its two cuts, which is the potential's less what the bare slabs gain in DFT. Band edges are those of the unstrained bulk crystals in HSE06, plus any spin–orbit shift from r²SCAN in VASP, lined up by the atoms' potentials in each slab's middle, and followed to the interface along any field there.", "check_against_measurements": {"summary": "The barriers were compared with published measurements on 249 pairs, whatever face was measured and with a pair's two barriers related by its measured gap, and were 0.45 eV off for electrons and 0.53 for holes (root mean square), with the largest misses on wide gaps. Their differences between two substrates under one metal beat predicting none, though for electrons only narrowly without the gaps of over 5 eV, but those between two metals on one substrate didn't: they were 0.44 eV off against 0.38, though 70% of those measured at 0.2 eV or more had the right sign. The works were compared with those of 62 pairs, mostly from liquid drops on ceramics or glass and then raised by 28% (the median by which the solid metals' calculated surface energies exceed their liquids' measured surface tensions), and were 0.76 J/m² too high on average, most of all on nitrides, SiC and diamond, and their differences were worse than predicting none (1.04 against 0.54 J/m²). The dipole is unchecked. Where two metals' barriers were calculated to differ by 0.65 eV or more, the measured difference was typically a third of that, so a ranking of metals is the calculation's, and may not hold in real contacts. The 25 electron barriers that were calculated at 0.6 eV or less, with 1.5 eV or more for holes, were 0.5 eV too low on average. About a fifth of the library was added after this comparison: most of its magnets, ordered alloys and semimetals, every crystal of over 24 atoms, and those with Pr, Nd or a noble gas. Eleven electron barriers with those metals, seven of them Cr's, were then 0.77 eV off, or 0.43 without Cr on BN, which was 2.2 eV too low. Three more were stopped unfinished.", "properties": {"electron barrier": {"bar": "missed, with an error in a change of substrate of 0.63 eV, against a bar of 0.40 and 1.31 for predicting no change", "least_change_taken_as_resolved": "0.65 eV"}, "hole barrier": {"bar": "missed, with an error in a change of substrate of 0.80 eV, against a bar of 0.40 and 1.71 for predicting no change", "least_change_taken_as_resolved": "0.8 eV"}}, "failed": {"a barrier's change between two metals on one substrate": "an error of 0.44 eV, against a bar of 0.40 and 0.38 for predicting no change", "work of separation": "an error in a change of 1.04 J/m², against a bar of 0.45 and 0.54 for predicting no change"}}, "known_limit": "Against measurements of liquid metals on crystals with a gap, this method's works of separation did worse than predicting no change. They are those of ideal, clean faces, and can be many times the measured ones, above all on diamond, SiC and nitrides. Our DFT code often warns that a k-mesh, which is shifted off Γ, lacks the crystal's symmetry. For 107 bulk crystals with that warning, the HSE06 gaps were within 0.1 eV of VASP's. Its effect on the slabs is untested.", "warnings": ["Nothing tests how far the two crystals would react in time, or whether this interface could be grown. Other faces, endings or oxygen contents can give very different values."], "caution": "Some of these results are doubtful; see the notes after them.", "substrate": {"formula": "InP", "space_group": "F-43m", "lattice_lengths_A": [5.886, 5.886, 5.886], "face": "(110)", "cells_in_the_ending": 1, "outer_planes_before_relaxing": "InP, InP at 2.1 Å", "on_the_relaxed_bare_face": "each element's outermost atom lies at a depth of 0.0 Å for P and 0.7 Å for In", "hse06_gap_eV": 1.38, "r2scan_rvv10_gap_without_spin_orbit_coupling_eV": 1.06, "spin_orbit_coupling_included": true, "bare_ionisation_energy_eV": 5.61, "bare_electron_affinity_eV": 4.23}, "film": {"formula": "Nb5Si3", "space_group": "I4/mcm", "lattice_lengths_A": [10.031, 10.031, 5.051], "face": "(110)", "cells_in_the_ending": 1, "outer_planes_before_relaxing": "Nb₂, Nb₂Si at 1.0 Å, Si₂ at 2.1 Å", "on_the_relaxed_bare_face": "each element's outermost atom lies at a depth of 0.0 Å for Nb and 0.6 Å for Si", "note": "The lattice lengths are the unstrained crystal's, and the bare levels the strained film's.", "bare_work_function_eV": 4.07}, "fit": "3 cells of Nb₅Si₃(110) on 4 of InP(110), with [1-11] along [1-1-2], in 98.0 Å² and 184 atoms; the film is strained by −4.2% and −4.9% in the plane and +3.0% along its normal", "values": {"electron_barrier_eV": 0.62, "hole_barrier_eV": 0.76, "work_of_separation_J_per_m2": 2.52, "shortest_distance_across_A": 2.49, "interface_dipole_eV": -0.78}, "standard_errors": {}, "definitions": {"electron_barrier_eV": "The substrate's conduction edge less the Fermi level.", "hole_barrier_eV": "The Fermi level less the substrate's valence edge.", "work_of_separation_J_per_m2": "The energy to part the interface into two relaxed slabs, with the film still strained.", "shortest_distance_across_A": "The shortest distance between an atom of the substrate and one of the film.", "interface_dipole_eV": "How far joining raises the film's levels against the substrate's, from where a common vacuum level puts them."}, "search": ["the learned potential PET-MAD, with D3's dispersion, relaxed 30 placings of 3 pairs of endings, and has a work of separation of 2.59 J/m² for this one", "InP ends, before relaxing and in one cell of its face, in InP, InP at 2.1 Å", "Nb₅Si₃ ends, before relaxing and in one cell of its face, in Nb₂, Nb₂Si at 1.0 Å, Si₂ at 2.1 Å"], "other_endings": ["in the same DFT with Nb₅Si₃ ending in Nb₂Si₂, Nb₂ at 1.5 Å, Nb₂Si at 2.5 Å, which ranks 0.87 J/m² behind: electron barrier 0.13 eV, hole barrier 1.26 eV, dipole +0.08 eV and work of separation 1.63 J/m², with a bare work function of 4.43 eV for Nb₅Si₃ and Si–P nearest across (its joined cell's furthest atom, of In, moved 1.12 Å; less sure, for charge in r²SCAN's own bands)", "in the same DFT with Nb₅Si₃ ending in Si₂, Nb₂Si at 1.1 Å, Nb₂ at 2.1 Å, which ranks 1.17 J/m² behind: electron barrier 0.24 eV, hole barrier 1.14 eV, dipole +0.28 eV and work of separation 1.32 J/m², with a bare work function of 4.75 eV for Nb₅Si₃ and Si–P nearest across (its joined cell's furthest atom, of P, moved 1.04 Å)"], "bonding": "shortest distance across 2.49 Å (Nb–P, the film's atom first); contacts within 1.17 times their covalent radii and 0.7 Å of both atoms' shortest: Nb–P 13.3 per nm² at 2.49–2.80 Å, Si–In 1.0 per nm² at 2.80 Å, Nb–In 12.2 per nm² at 2.86–3.25 Å", "structure": {"cell_A": [[4.162, 5.886, 0.0], [-12.486, 5.886, 0.0], [0.0, 0.0, 50.4]], "symbols": "In P In P In P In P In P In P In P In P In P In P In P In P In P In P In P In P In P In P In P In P In P In P In P In P In P In P In P In P In P In P In P In P In P In P In P In P In P In P In P In P In P In P In P In P Nb Nb Si Si Nb Nb Si Nb Nb Si Si Nb Nb Si Nb Nb Nb Nb Si Si Nb Nb Si Nb Nb Si Si Nb Nb Si Nb Nb Nb Nb Si Si Nb Nb Si Nb Nb Si Si Nb Nb Si Nb Nb Nb Nb Si Si Nb Nb Si Nb Nb Si Si Nb Nb Si Nb Nb Nb Nb Si Si Nb Nb Si Nb Nb Si Si Nb Nb Si Nb Nb Nb Nb Si Si Nb Nb Si Nb Nb Si Si Nb Nb Si Nb Nb", "substrate_atoms": 88, "positions_from_the_learned_potential_A": [[-8.33, 5.47, 8.01], [-6.24, 10.12, 7.35], [-6.24, 8.82, 9.57], [-8.32, 7.35, 9.67], [-8.32, 5.87, 11.76], [-6.24, 10.27, 11.7], [-6.24, 8.83, 13.81], [-8.32, 7.36, 13.81], [-8.32, 5.89, 15.89], [-6.24, 10.3, 15.89], [-6.24, 8.83, 17.97], [-8.32, 7.36, 17.97], [-8.32, 5.89, 20.05], [-6.24, 10.3, 20.05], [-6.24, 8.83, 22.13], [-8.32, 7.36, 22.13], [-8.37, 5.92, 24.21], [-6.26, 10.28, 24.34], [-6.19, 9.17, 26.77], [-8.11, 7.27, 26.38], [-7.91, 5.36, 28.11], [-11.32, 5.46, 28.88], [-4.16, 5.47, 8.01], [-6.24, 4.23, 7.35], [-2.08, 8.82, 9.57], [-4.16, 7.35, 9.67], [-4.16, 5.87, 11.76], [-6.24, 4.38, 11.7], [-2.08, 8.83, 13.81], [-4.16, 7.36, 13.81], [-4.16, 5.89, 15.89], [-6.24, 4.41, 15.89], [-2.08, 8.83, 17.97], [-4.16, 7.36, 17.97], [-4.16, 5.89, 20.05], [-6.24, 4.41, 20.05], [-2.08, 8.83, 22.13], [-4.16, 7.36, 22.13], [-4.14, 5.9, 24.18], [-6.25, 4.54, 24.06], [-6.25, 3.06, 26.06], [-4.2, 7.59, 26.02], [-4.53, 6.84, 28.36], [-5.52, 4.32, 28.23], [-8.33, 11.35, 8.01], [2.08, 4.23, 7.35], [-10.4, 8.82, 9.57], [0.0, 1.47, 9.67], [-8.32, 11.75, 11.76], [2.08, 4.38, 11.7], [-10.41, 8.83, 13.81], [0.0, 1.47, 13.81], [0.0, 0.0, 15.89], [2.08, 4.41, 15.89], [-10.41, 8.83, 17.97], [0.0, 1.47, 17.97], [0.0, 0.0, 20.05], [2.08, 4.41, 20.05], [-10.41, 8.83, 22.13], [0.0, 1.47, 22.13], [-8.37, 11.67, 24.15], [2.07, 4.23, 24.34], [-10.42, 8.37, 26.34], [-0.21, 1.29, 26.25], [2.67, 5.77, 28.15], [2.07, 3.14, 28.85], [-0.0, 5.47, 8.01], [-2.08, 4.23, 7.35], [-2.08, 2.93, 9.57], [0.0, 7.35, 9.67], [0.0, 5.87, 11.76], [-2.08, 4.38, 11.7], [-2.08, 2.94, 13.81], [0.0, 7.36, 13.81], [0.0, 5.89, 15.89], [-2.08, 4.41, 15.89], [-2.08, 2.94, 17.97], [0.0, 7.36, 17.97], [0.0, 5.89, 20.05], [-2.08, 4.41, 20.05], [-2.08, 2.94, 22.13], [0.0, 7.36, 22.13], [0.08, 5.82, 24.17], [-2.06, 4.47, 24.21], [-2.02, 3.06, 26.31], [0.03, 7.54, 26.03], [-0.54, 6.9, 28.34], [-1.53, 3.67, 28.78], [2.99, 5.29, 42.98], [-2.53, 1.33, 42.98], [-1.39, 3.64, 43.05], [-0.92, 6.91, 43.05], [0.14, 1.77, 41.65], [0.33, 4.85, 41.65], [2.31, 6.25, 40.65], [-0.18, 7.43, 40.48], [-2.13, 3.11, 40.48], [-1.16, 5.27, 39.49], [0.23, 3.31, 39.49], [-0.72, 1.17, 38.39], [1.18, 5.45, 38.39], [-3.24, 2.33, 38.24], [-1.08, 6.8, 37.34], [-1.24, 3.74, 37.33], [-2.55, 1.36, 35.83], [3.01, 5.26, 35.83], [-0.0, 1.68, 35.83], [0.46, 4.94, 35.83], [-1.23, 3.75, 34.33], [-1.08, 6.81, 34.33], [-3.24, 2.34, 33.47], [1.2, 5.46, 33.25], [-0.73, 1.16, 33.25], [0.23, 3.3, 32.2], [-1.13, 5.27, 32.21], [-2.15, 3.13, 31.2], [-0.2, 7.45, 31.25], [2.31, 6.31, 30.89], [0.38, 4.75, 30.06], [0.18, 1.85, 30.01], [-3.94, 3.33, 42.98], [-5.31, 5.26, 42.98], [-4.17, 7.56, 43.05], [-7.86, 4.95, 43.05], [-2.64, 5.69, 41.65], [-2.45, 8.77, 41.65], [-4.62, 4.29, 40.65], [-7.12, 5.47, 40.48], [-4.9, 7.04, 40.48], [-3.93, 9.2, 39.49], [-2.54, 7.23, 39.49], [-3.49, 5.09, 38.39], [-5.76, 3.49, 38.39], [-6.01, 6.25, 38.24], [-8.01, 4.84, 37.34], [-4.01, 7.67, 37.33], [-5.33, 5.28, 35.83], [-3.92, 3.3, 35.83], [-2.78, 5.6, 35.83], [-2.31, 8.86, 35.83], [-4.01, 7.68, 34.3], [-8.02, 4.82, 34.29], [-6.02, 6.25, 33.44], [-5.76, 3.5, 33.21], [-3.5, 5.09, 33.24], [-2.55, 7.24, 32.18], [-3.95, 9.2, 32.11], [-4.91, 7.03, 31.2], [-7.13, 5.47, 31.14], [-4.62, 4.29, 30.83], [-2.52, 8.72, 29.98], [-2.48, 5.7, 30.12], [-6.72, 7.25, 42.98], [-8.08, 9.18, 42.98], [-11.11, 5.6, 43.05], [1.85, 2.98, 43.05], [-5.41, 9.62, 41.65], [-9.38, 6.81, 41.65], [-7.4, 8.21, 40.65], [-9.9, 9.39, 40.48], [-7.68, 10.96, 40.48], [-10.87, 7.23, 39.49], [-9.48, 5.27, 39.49], [-6.27, 9.01, 38.39], [-8.53, 7.42, 38.39], [-8.79, 10.18, 38.24], [1.7, 2.88, 37.34], [-10.95, 5.7, 37.33], [-8.1, 9.2, 35.83], [-6.7, 7.22, 35.83], [-5.55, 9.52, 35.83], [-9.25, 6.9, 35.83], [-10.93, 5.7, 34.33], [1.7, 2.87, 34.33], [-8.78, 10.17, 33.51], [-8.51, 7.42, 33.22], [-6.28, 9.0, 33.22], [-9.47, 5.27, 32.15], [-10.89, 7.23, 32.2], [-7.68, 10.93, 31.28], [-9.85, 9.38, 31.29], [-7.39, 8.19, 30.74], [-9.55, 6.84, 30.06], [-5.42, 9.69, 29.93]], "relaxed_positions_A": [[-8.33, 5.47, 8.01], [-6.24, 10.12, 7.35], [-6.24, 8.82, 9.57], [-8.32, 7.35, 9.67], [-8.32, 5.87, 11.76], [-6.24, 10.27, 11.7], [-6.24, 8.83, 13.81], [-8.32, 7.36, 13.81], [-8.32, 5.89, 15.89], [-6.24, 10.3, 15.89], [-6.24, 8.83, 17.97], [-8.32, 7.36, 17.97], [-8.32, 5.89, 20.05], [-6.24, 10.3, 20.05], [-6.24, 8.83, 22.13], [-8.32, 7.36, 22.13], [-8.38, 5.94, 24.23], [-6.26, 10.28, 24.33], [-6.17, 9.17, 26.75], [-8.11, 7.27, 26.41], [-7.93, 5.32, 28.11], [-11.31, 5.52, 28.94], [-4.16, 5.47, 8.01], [-6.24, 4.23, 7.35], [-2.08, 8.82, 9.57], [-4.16, 7.35, 9.67], [-4.16, 5.87, 11.76], [-6.24, 4.38, 11.7], [-2.08, 8.83, 13.81], [-4.16, 7.36, 13.81], [-4.16, 5.89, 15.89], [-6.24, 4.41, 15.89], [-2.08, 8.83, 17.97], [-4.16, 7.36, 17.97], [-4.16, 5.89, 20.05], [-6.24, 4.41, 20.05], [-2.08, 8.83, 22.13], [-4.16, 7.36, 22.13], [-4.14, 5.9, 24.17], [-6.27, 4.57, 24.03], [-6.24, 3.06, 26.0], [-4.22, 7.6, 26.0], [-4.4, 6.76, 28.33], [-5.55, 4.29, 28.16], [-8.33, 11.35, 8.01], [2.08, 4.23, 7.35], [-10.4, 8.82, 9.57], [0.0, 1.47, 9.67], [-8.32, 11.75, 11.76], [2.08, 4.38, 11.7], [-10.41, 8.83, 13.81], [0.0, 1.47, 13.81], [0.0, 0.0, 15.89], [2.08, 4.41, 15.89], [-10.41, 8.83, 17.97], [0.0, 1.47, 17.97], [0.0, 0.0, 20.05], [2.08, 4.41, 20.05], [-10.41, 8.83, 22.13], [0.0, 1.47, 22.13], [-8.39, 11.64, 24.12], [2.06, 4.19, 24.37], [-10.45, 8.31, 26.39], [-0.26, 1.25, 26.22], [2.69, 5.8, 28.21], [2.07, 3.16, 28.88], [-0.0, 5.47, 8.01], [-2.08, 4.23, 7.35], [-2.08, 2.93, 9.57], [0.0, 7.35, 9.67], [0.0, 5.87, 11.76], [-2.08, 4.38, 11.7], [-2.08, 2.94, 13.81], [0.0, 7.36, 13.81], [0.0, 5.89, 15.89], [-2.08, 4.41, 15.89], [-2.08, 2.94, 17.97], [0.0, 7.36, 17.97], [0.0, 5.89, 20.05], [-2.08, 4.41, 20.05], [-2.08, 2.94, 22.13], [0.0, 7.36, 22.13], [0.08, 5.79, 24.16], [-2.07, 4.45, 24.22], [-2.05, 3.05, 26.33], [0.01, 7.5, 26.02], [-0.59, 6.9, 28.34], [-1.55, 3.71, 28.8], [3.01, 5.31, 43.06], [-2.52, 1.36, 43.05], [-1.38, 3.66, 43.12], [-0.91, 6.93, 43.12], [0.15, 1.79, 41.73], [0.34, 4.87, 41.73], [2.33, 6.28, 40.72], [-0.17, 7.45, 40.55], [-2.11, 3.14, 40.55], [-1.14, 5.3, 39.56], [0.24, 3.33, 39.56], [-0.71, 1.19, 38.47], [1.19, 5.48, 38.47], [-3.22, 2.35, 38.31], [-1.06, 6.82, 37.41], [-1.22, 3.77, 37.41], [-2.54, 1.38, 35.9], [3.03, 5.28, 35.9], [0.01, 1.7, 35.9], [0.48, 4.96, 35.9], [-1.22, 3.77, 34.38], [-1.08, 6.83, 34.39], [-3.23, 2.36, 33.53], [1.19, 5.5, 33.29], [-0.71, 1.16, 33.28], [0.23, 3.32, 32.25], [-1.13, 5.29, 32.26], [-2.12, 3.14, 31.26], [-0.2, 7.46, 31.3], [2.29, 6.34, 30.92], [0.38, 4.77, 30.1], [0.16, 1.87, 30.05], [-3.93, 3.35, 43.06], [-5.29, 5.28, 43.05], [-4.16, 7.59, 43.12], [-7.84, 4.97, 43.12], [-2.63, 5.72, 41.73], [-2.43, 8.8, 41.73], [-4.61, 4.31, 40.72], [-7.11, 5.49, 40.55], [-4.89, 7.06, 40.55], [-3.92, 9.22, 39.56], [-2.53, 7.26, 39.56], [-3.48, 5.11, 38.47], [-5.74, 3.51, 38.47], [-6.0, 6.28, 38.31], [-8.0, 4.86, 37.41], [-4.0, 7.69, 37.41], [-5.31, 5.3, 35.9], [-3.91, 3.32, 35.9], [-2.76, 5.62, 35.9], [-2.3, 8.89, 35.9], [-4.0, 7.71, 34.36], [-8.02, 4.85, 34.34], [-6.0, 6.27, 33.5], [-5.75, 3.54, 33.26], [-3.48, 5.11, 33.27], [-2.54, 7.27, 32.23], [-3.92, 9.24, 32.14], [-4.87, 7.06, 31.24], [-7.12, 5.52, 31.22], [-4.62, 4.32, 30.91], [-2.48, 8.75, 30.03], [-2.49, 5.74, 30.19], [-6.7, 7.28, 43.06], [-8.07, 9.2, 43.05], [-11.09, 5.62, 43.12], [1.87, 3.01, 43.12], [-5.4, 9.64, 41.73], [-9.37, 6.83, 41.73], [-7.39, 8.24, 40.72], [-9.88, 9.41, 40.55], [-7.66, 10.99, 40.55], [-10.86, 7.26, 39.56], [-9.47, 5.3, 39.56], [-6.26, 9.04, 38.47], [-8.52, 7.44, 38.47], [-8.77, 10.2, 38.31], [1.71, 2.9, 37.41], [-10.94, 5.73, 37.41], [-8.09, 9.23, 35.9], [-6.68, 7.25, 35.9], [-5.54, 9.55, 35.9], [-9.23, 6.93, 35.9], [-10.91, 5.73, 34.37], [1.7, 2.88, 34.38], [-8.77, 10.19, 33.56], [-8.51, 7.46, 33.23], [-6.25, 9.0, 33.23], [-9.47, 5.3, 32.19], [-10.88, 7.25, 32.23], [-7.67, 10.93, 31.33], [-9.89, 9.43, 31.34], [-7.35, 8.2, 30.8], [-9.53, 6.88, 30.09], [-5.42, 9.75, 29.94]], "largest_force_eV_per_A": 0.06}, "notes_on_the_results": {"warnings": ["The joined cell has rearranged, moving an atom of P in InP by 1.5 Å, and another search could end elsewhere.", "The crystals have begun to react or mix, and the values include that. These atoms have lost at least half of their shortest bonds to their own crystal, and are bonded to the other: 1 In of InP (from P to Nb) and 1 P of InP (from In to Nb)."]}, "run_times": ["structure search with the learned potential PET-MAD and D3 (184 atoms): 358 s on 16 vCPUs (AMD EPYC).", "r²SCAN+rVV10 potentials and edges of a bulk crystal in our DFT code (2 atoms): 13 s on 16 vCPUs (Intel Xeon).", "HSE06 band edges of a bulk crystal in our DFT code (2 atoms): 19 s on 16 vCPUs (Intel Xeon).", "r²SCAN+rVV10 relaxation of a slab in our DFT code, 7 runs (88 to 184 atoms): 91 to 876 s each on 16 vCPUs (AMD EPYC, Intel Xeon).", "r²SCAN+rVV10 single point of a slab in our DFT code, 3 runs (184 atoms): 439 to 616 s each on 60 vCPUs (Intel Xeon).", "r²SCAN+rVV10 single point of a slab in our DFT code, 4 runs (88 to 96 atoms): 162 to 222 s each on 16 vCPUs (AMD EPYC, Intel Xeon)."]}